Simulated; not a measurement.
{"formula": "Zr2Ta3Ga4", "space_group": "P2_1/c", "property": "Bader charges", "method": {"name": "r²SCAN, with Bader's analysis of the density", "program": "our DFT code", "known_error": "In our tests on over 100 crystals, our DFT code's and VASP's mean charges of an element differed by 0.01 e in the median, and by about 0.3 e at most, in perchlorates, where our DFT code's match a calculation with all the electrons."}, "notes": ["Sites are numbered by element in the order of the structure's list, and are given only where an element's atoms differ by 0.05 e or more.", "A Bader charge is not an oxidation state: in a salt it's usually smaller, and in an alloy it also counts how the atoms share the space.", "Our own script averages the atoms' charges, and gives any maximum of the density on a bond between two like atoms of a non-metal or metalloid to those atoms.", "Electrons between the atoms, as in an electride, count as an atom's unless the density has a maximum there.", "The values leave out spin–orbit coupling."], "structure": {"cell": {"a": 7.034, "b": 7.018, "c": 6.838, "beta": 109.83}, "sites": [["Zr", "4e", 0.3119, 0.1658, 0.4353], ["Ta", "2a", 0, 0, 0], ["Ta", "4e", 0.2451, 0.6867, 0.2552], ["Ga", "4e", 0.0197, 0.1274, 0.6339], ["Ga", "4e", 0.425, 0.5316, 0.6446]], "relaxed_in": "r²SCAN", "starting_structure": "a guess, made by putting other elements into another crystal's structure, and relaxing or resizing it with learned potentials"}, "values": {"mean_charges_e": {"Zr": 1.42, "Ta": 0.61, "Ga": -1.17}, "charges_of_unlike_sites_e": {"Ta1": 0.51, "Ta2": 0.66, "Ga1": -1.14, "Ga2": -1.2}, "mean_basin_volumes_Å3": {"Zr": 15.5, "Ta": 17.4, "Ga": 18.9}}, "ground_state": {"method": "r²SCAN", "program": "our DFT code", "energy_above_hull_meV_per_atom": 0, "magnetic_order": "none"}, "run_times": {"this_property": ["Our DFT code, r²SCAN single point with Bader charges (18 atoms, 280 k-points): 35 s on 16 vCPUs (AMD EPYC)."]}}